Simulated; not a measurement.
{"series": "Diffusion of the host's own atoms along the Σ13 (431)[-111] symmetric tilt boundary of metals", "what_changes": "the host", "about": "These values are gathered from the members' own records, and the series may have further members that aren't given here. A pair of members is compared in the methods that have both. The methods disagree on it if two put it in opposite orders, each by more than any stated margin, and it's otherwise too close to tell if one is within that margin. Signs are counted likewise. A percentage is null where the mean size is within the margin. Agreement between methods doesn't show that they're right.", "quantities": [{"quantity": "activation energy in the easiest direction, in eV", "methods_and_checks": ["r²SCAN forms and saddles in the DFT code, from a learned potential's search, with the other methods as single points on those structures, scaled to their own lattices. They're at 0 K, with one defect in a small periodic cell. Each activation energy counts from the lowest state in its own cell, so a boundary that binds the mover can have a higher one than the crystal and still carry more. H, B, C, N and O were made to travel only as interstitials. This sort missed its lab check, of activation energies in metals. Differences between guests in one metal were off by 0.41 eV, or 148% of their measured size. Differences between metals' self-diffusion were off by 0.50 eV, or 54% of their measured size. Most guests' measurements are of the triple product, which includes segregation, and were compared with the route's top over the guest in the perfect crystal. The median of three of our higher-energy boundaries stood for a polycrystal. Each was taken in its easiest direction, though a real polycrystal needs the harder ones too."], "members": [{"member": "Cu (fcc)", "r²SCAN": 1.12, "PBEsol": 1.18, "RPBE": 0.96}, {"member": "Mo (bcc)", "r²SCAN": 2.72, "PBEsol": 2.63, "RPBE": 2.46}, {"member": "W (bcc)", "r²SCAN": 3.31, "PBEsol": 3.18, "RPBE": 3.0}], "agreement": {"margin": 0.05, "all methods": {"on_each_member's_sign": {"agree": 3, "disagree": 0}, "on_each_pair's_order": {"agree": 3, "disagree": 0}}, "PBEsol against r²SCAN": {"on_each_member's_sign": {"agree": 3, "disagree": 0}, "on_each_pair's_order": {"agree": 3, "disagree": 0}, "mean_difference": -0.0533, "mean_absolute_difference_as_percent_of_the_mean_size": 3.9, "mean_absolute_difference_in_changes_between_members_as_percent_of_their_mean_size": 8.7}, "RPBE against r²SCAN": {"on_each_member's_sign": {"agree": 3, "disagree": 0}, "on_each_pair's_order": {"agree": 3, "disagree": 0}, "mean_difference": -0.243, "mean_absolute_difference_as_percent_of_the_mean_size": 10.2, "mean_absolute_difference_in_changes_between_members_as_percent_of_their_mean_size": 6.8}}}, {"quantity": "activation energy in the easiest direction less the perfect crystal's, in eV", "methods_and_checks": ["r²SCAN forms and saddles in the DFT code, from a learned potential's search, with the other methods as single points on those structures, scaled to their own lattices. They're at 0 K, with one defect in a small periodic cell. Each activation energy counts from the lowest state in its own cell, so a boundary that binds the mover can have a higher one than the crystal and still carry more. H, B, C, N and O were made to travel only as interstitials. This sort missed its lab check, of activation energies in metals. Differences between guests in one metal were off by 0.41 eV, or 148% of their measured size. Differences between metals' self-diffusion were off by 0.50 eV, or 54% of their measured size. Most guests' measurements are of the triple product, which includes segregation, and were compared with the route's top over the guest in the perfect crystal. The median of three of our higher-energy boundaries stood for a polycrystal. Each was taken in its easiest direction, though a real polycrystal needs the harder ones too."], "members": [{"member": "Cu (fcc)", "r²SCAN": -0.84, "PBEsol": -0.89, "RPBE": -0.73}, {"member": "Mo (bcc)", "r²SCAN": -1.7, "PBEsol": -1.59, "RPBE": -1.49}, {"member": "W (bcc)", "r²SCAN": -2.18, "PBEsol": -1.96, "RPBE": -1.87}], "agreement": {"margin": 0.05, "all methods": {"on_each_member's_sign": {"agree": 3, "disagree": 0}, "on_each_pair's_order": {"agree": 3, "disagree": 0}}, "PBEsol against r²SCAN": {"on_each_member's_sign": {"agree": 3, "disagree": 0}, "on_each_pair's_order": {"agree": 3, "disagree": 0}, "mean_difference": 0.0933, "mean_absolute_difference_as_percent_of_the_mean_size": 8.1, "mean_absolute_difference_in_changes_between_members_as_percent_of_their_mean_size": 20.1}, "RPBE against r²SCAN": {"on_each_member's_sign": {"agree": 3, "disagree": 0}, "on_each_pair's_order": {"agree": 3, "disagree": 0}, "mean_difference": 0.21, "mean_absolute_difference_as_percent_of_the_mean_size": 13.3, "mean_absolute_difference_in_changes_between_members_as_percent_of_their_mean_size": 14.9}}}]}